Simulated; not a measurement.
{"material": "Fm-3m HfC(100) on F-43m ZnTe(110)", "family": "metals on semiconductors and insulators", "design": {"substrate": "ZnTe", "film": "HfC", "fit": 1}, "method": "One abrupt interface between two stoichiometric slabs in vacuum, at 0 K, with the film strained to the substrate. Indices are on the axes of each space group's standard setting. Each crystal was relaxed beforehand in r²SCAN+rVV10 in VASP. The learned potential PET-MAD ranked its faces and endings, and with D3 chose the arrangement, and but for magnetic metals and some other magnets set the film's thinning and inner displacements and each slab's far face, which DFT holds as they are. r²SCAN+rVV10 in our DFT code (PAW, 480 eV, dipole correction) relaxed up to 6 Å on each side of the interface, and the same atoms of each slab alone, for up to three pairs of endings. The values are those of the pair with the highest work of separation less the cost of its two cuts, which is the potential's less what the bare slabs gain in DFT. Band edges are those of the unstrained bulk crystals in HSE06, plus any spin–orbit shift from r²SCAN in VASP, lined up by the atoms' potentials in each slab's middle, and followed to the interface along any field there.", "check_against_measurements": {"summary": "The barriers were compared with published measurements on 249 pairs, whatever face was measured and with a pair's two barriers related by its measured gap, and were 0.45 eV off for electrons and 0.53 for holes (root mean square), with the largest misses on wide gaps. Their differences between two substrates under one metal beat predicting none, though for electrons only narrowly without the gaps of over 5 eV, but those between two metals on one substrate didn't: they were 0.44 eV off against 0.38, though 70% of those measured at 0.2 eV or more had the right sign. The works were compared with those of 62 pairs, mostly from liquid drops on ceramics or glass and then raised by 28% (the median by which the solid metals' calculated surface energies exceed their liquids' measured surface tensions), and were 0.76 J/m² too high on average, most of all on nitrides, SiC and diamond, and their differences were worse than predicting none (1.04 against 0.54 J/m²). The dipole is unchecked. Where two metals' barriers were calculated to differ by 0.65 eV or more, the measured difference was typically a third of that, so a ranking of metals is the calculation's, and may not hold in real contacts. The 25 electron barriers that were calculated at 0.6 eV or less, with 1.5 eV or more for holes, were 0.5 eV too low on average. About a fifth of the library was added after this comparison: most of its magnets, ordered alloys and semimetals, every crystal of over 24 atoms, and those with Pr, Nd or a noble gas. Eleven electron barriers with those metals, seven of them Cr's, were then 0.77 eV off, or 0.43 without Cr on BN, which was 2.2 eV too low. Three more were stopped unfinished.", "properties": {"electron barrier": {"bar": "missed, with an error in a change of substrate of 0.63 eV, against a bar of 0.40 and 1.31 for predicting no change", "least_change_taken_as_resolved": "0.65 eV"}, "hole barrier": {"bar": "missed, with an error in a change of substrate of 0.80 eV, against a bar of 0.40 and 1.71 for predicting no change", "least_change_taken_as_resolved": "0.8 eV"}}, "failed": {"a barrier's change between two metals on one substrate": "an error of 0.44 eV, against a bar of 0.40 and 0.38 for predicting no change", "work of separation": "an error in a change of 1.04 J/m², against a bar of 0.45 and 0.54 for predicting no change"}}, "warnings": ["Nothing tests how far the two crystals would react in time, or whether this interface could be grown. Other faces, endings or oxygen contents can give very different values."], "caution": "Some of these results are doubtful; see the notes after them.", "substrate": {"formula": "ZnTe", "space_group": "F-43m", "lattice_lengths_A": [6.085, 6.085, 6.085], "face": "(110)", "cells_in_the_ending": 1, "outer_planes_before_relaxing": "ZnTe, ZnTe at 2.2 Å", "on_the_relaxed_bare_face": "each element's outermost atom lies at a depth of 0.0 Å for Te and 0.7 Å for Zn", "hse06_gap_eV": 2.03, "r2scan_rvv10_gap_without_spin_orbit_coupling_eV": 1.83, "spin_orbit_coupling_included": true, "bare_ionisation_energy_eV": 5.37, "bare_electron_affinity_eV": 3.34}, "film": {"formula": "HfC", "space_group": "Fm-3m", "lattice_lengths_A": [4.632, 4.632, 4.632], "face": "(100)", "cells_in_the_ending": 1, "outer_planes_before_relaxing": "HfC, HfC at 2.3 Å", "on_the_relaxed_bare_face": "each element's outermost atom lies at a depth of 0.0 Å for C and 0.1 Å for Hf", "note": "The lattice lengths are the unstrained crystal's, and the bare levels the strained film's.", "bare_work_function_eV": 4.22}, "fit": "12 cells of HfC(100) on 5 of ZnTe(110), with [02-1] along [1-11], in 130.9 Å² and 210 atoms; the film is strained by +3.9% and −2.1% in the plane and −0.1% along its normal", "values": {"electron_barrier_eV": 1.29, "hole_barrier_eV": 0.75, "work_of_separation_J_per_m2": 0.61, "shortest_distance_across_A": 1.99, "interface_dipole_eV": -0.4}, "standard_errors": {}, "definitions": {"electron_barrier_eV": "The substrate's conduction edge less the Fermi level.", "hole_barrier_eV": "The Fermi level less the substrate's valence edge.", "work_of_separation_J_per_m2": "The energy to part the interface into two relaxed slabs, with the film still strained.", "shortest_distance_across_A": "The shortest distance between an atom of the substrate and one of the film.", "interface_dipole_eV": "How far joining raises the film's levels against the substrate's, from where a common vacuum level puts them."}, "search": ["the learned potential PET-MAD, with D3's dispersion, relaxed 32 placings, and has a work of separation of 0.72 J/m² for this one", "ZnTe ends, before relaxing and in one cell of its face, in ZnTe, ZnTe at 2.2 Å", "HfC ends, before relaxing and in one cell of its face, in HfC, HfC at 2.3 Å"], "other_endings": [], "bonding": "shortest distance across 1.99 Å (C–Zn, the film's atom first); contacts within 1.17 times their covalent radii and 0.7 Å of both atoms' shortest: C–Zn 3.8 per nm² at 1.99–2.19 Å, C–Te 0.8 per nm² at 2.19 Å, Hf–Zn 0.8 per nm² at 2.87 Å, Hf–Te 4.6 per nm² at 2.97–3.48 Å", "structure": {"cell_A": [[-8.606, 6.085, 0.0], [-4.303, -12.171, 0.0], [0.0, 0.0, 43.2]], "symbols": "Zn Te Zn Te Zn Te Zn Te Zn Te Zn Te Zn Te Zn Te Zn Te Zn Te Zn Te Zn Te Zn Te Zn Te Zn Te Zn Te Zn Te Zn Te Zn Te Zn Te Zn Te Zn Te Zn Te Zn Te Zn Te Zn Te Zn Te Zn Te Zn Te Zn Te Zn Te Zn Te Zn Te Zn Te Zn Te Zn Te Zn Te Zn Te Zn Te Zn Te Zn Te Zn Te Zn Te Zn Te Zn Te Hf C Hf C Hf C Hf C Hf C Hf C Hf C Hf C Hf C Hf C Hf C Hf C Hf C Hf C Hf C Hf C Hf C Hf C Hf C Hf C Hf C Hf C Hf C Hf C Hf C Hf C Hf C Hf C Hf C Hf C Hf C Hf C Hf C Hf C Hf C Hf C Hf C Hf C Hf C Hf C Hf C Hf C Hf C Hf C Hf C Hf C Hf C Hf C Hf C Hf C Hf C Hf C Hf C Hf C Hf C Hf C Hf C Hf C Hf C Hf C", "substrate_atoms": 90, "positions_from_the_learned_potential_A": [[-8.61, -6.55, 7.83], [-6.46, -1.69, 7.1], [-6.46, -3.03, 9.37], [-8.61, -4.56, 9.47], [-8.61, -0.01, 11.62], [-6.45, -1.54, 11.57], [-6.45, -3.04, 13.74], [-8.61, -4.56, 13.74], [-8.61, -6.09, 15.89], [-6.45, -1.52, 15.89], [-6.45, -3.04, 18.04], [-8.61, -4.56, 18.04], [-8.62, -5.99, 20.28], [-6.42, -1.55, 20.19], [-6.34, -2.88, 22.48], [-8.59, -4.35, 22.45], [-8.56, -5.6, 24.75], [-6.31, -1.0, 24.23], [-8.61, -0.47, 7.83], [-6.46, 4.4, 7.1], [-6.46, 3.06, 9.37], [-8.61, 1.53, 9.47], [-8.61, 6.07, 11.62], [-6.45, 4.55, 11.57], [-6.45, 3.04, 13.74], [-8.61, 1.52, 13.74], [-8.61, -0.0, 15.89], [-10.76, -7.61, 15.89], [-6.45, 3.04, 18.04], [-8.61, 1.52, 18.04], [-8.58, -0.1, 20.14], [-10.74, -7.56, 20.15], [-6.36, 2.9, 22.12], [-8.57, 1.46, 22.36], [-9.44, 1.89, 24.82], [-10.53, -7.65, 24.16], [-4.31, -6.55, 7.83], [-2.15, -1.69, 7.1], [-2.15, -3.03, 9.37], [-4.31, -4.56, 9.47], [-4.3, -0.01, 11.62], [-2.15, -1.54, 11.57], [-2.15, -3.04, 13.74], [-4.3, -4.56, 13.74], [-4.3, -6.09, 15.89], [-2.15, -1.52, 15.89], [-2.15, -3.04, 18.04], [-4.3, -4.56, 18.04], [-4.38, -6.05, 20.21], [-2.12, -1.44, 20.06], [-2.17, -3.34, 21.79], [-4.36, -4.64, 22.45], [-4.84, -6.09, 24.8], [-2.09, -1.79, 23.91], [-4.31, -0.47, 7.83], [-6.46, -7.77, 7.1], [-6.46, -9.11, 9.37], [-4.31, 1.53, 9.47], [-8.61, -6.1, 11.62], [-6.45, -7.62, 11.57], [-6.45, -9.13, 13.74], [-4.3, 1.52, 13.74], [-4.3, -0.0, 15.89], [-6.45, -7.61, 15.89], [-6.45, -9.13, 18.04], [-4.3, 1.52, 18.04], [-4.31, 0.01, 20.2], [-6.49, -7.55, 20.11], [-6.38, -9.23, 22.08], [-4.18, 1.46, 22.4], [-3.82, -0.01, 24.71], [-6.8, -7.5, 24.03], [-8.61, 5.62, 7.83], [-10.76, -1.69, 7.1], [-10.76, -3.03, 9.37], [-4.31, -10.64, 9.47], [-4.3, -6.1, 11.62], [-10.76, -1.54, 11.57], [-10.76, -3.04, 13.74], [-4.3, -10.65, 13.74], [0.0, 0.0, 15.89], [-10.76, -1.52, 15.89], [-10.76, -3.04, 18.04], [-4.3, -10.65, 18.04], [-12.87, -5.98, 20.3], [-10.82, -1.47, 20.2], [-10.87, -3.16, 22.15], [-4.31, -10.7, 22.6], [-8.52, 5.11, 24.91], [-10.76, -1.14, 24.77], [-5.17, -11.29, 36.02], [-3.02, -0.13, 36.1], [-3.02, -0.13, 33.77], [-5.18, -11.29, 33.82], [-5.17, -11.29, 31.5], [-3.02, -0.13, 31.5], [-3.04, -0.14, 29.23], [-5.19, -11.3, 29.18], [-5.19, -11.24, 27.0], [-3.1, -0.11, 26.77], [-4.1, 1.9, 36.02], [-6.25, 0.88, 36.1], [-6.25, 0.88, 33.77], [-4.1, 1.89, 33.82], [-4.1, 1.9, 31.5], [-6.25, 0.88, 31.5], [-6.25, 0.88, 29.23], [-4.09, 1.89, 29.21], [-4.1, 1.92, 27.03], [-6.24, 0.92, 26.95], [-7.32, 2.91, 36.02], [-9.48, 1.89, 36.1], [-9.47, 1.9, 33.77], [-7.33, 2.91, 33.82], [-7.32, 2.91, 31.5], [-9.48, 1.9, 31.5], [-9.45, 1.9, 29.19], [-7.33, 2.92, 29.15], [-7.2, 2.92, 26.93], [-9.45, 1.88, 26.78], [-1.95, -2.16, 36.02], [-4.1, -3.18, 36.1], [-4.09, -3.17, 33.77], [-1.95, -2.16, 33.82], [-1.94, -2.16, 31.5], [-4.1, -3.18, 31.5], [-4.09, -3.16, 29.23], [-1.95, -2.16, 29.15], [-2.01, -2.15, 26.9], [-4.12, -3.18, 26.92], [-5.17, -1.15, 36.02], [-7.33, -2.16, 36.1], [-7.32, -2.16, 33.77], [-5.18, -1.15, 33.82], [-5.17, -1.15, 31.5], [-7.32, -2.16, 31.5], [-7.33, -2.16, 29.23], [-5.18, -1.15, 29.19], [-5.21, -1.16, 26.96], [-7.38, -2.22, 26.98], [-8.4, -0.13, 36.02], [-10.55, -1.15, 36.1], [-10.55, -1.14, 33.77], [-8.4, -0.13, 33.82], [-8.4, -0.13, 31.5], [-10.55, -1.15, 31.5], [-10.55, -1.14, 29.2], [-8.4, -0.13, 29.14], [-8.28, -0.16, 26.92], [-10.53, -1.16, 26.93], [-3.02, -5.2, 36.02], [-5.17, -6.22, 36.1], [-5.17, -6.22, 33.77], [-3.02, -5.21, 33.82], [-3.02, -5.2, 31.5], [-5.17, -6.22, 31.5], [-5.18, -6.22, 29.21], [-3.01, -5.2, 29.16], [-3.06, -5.16, 26.98], [-5.11, -6.18, 26.84], [-6.25, -4.19, 36.02], [-8.4, -5.21, 36.1], [-8.4, -5.2, 33.77], [-6.25, -4.19, 33.82], [-6.25, -4.19, 31.5], [-8.4, -5.2, 31.5], [-8.4, -5.22, 29.23], [-6.26, -4.21, 29.17], [-6.23, -4.15, 26.98], [-8.42, -5.22, 26.75], [-9.48, -3.18, 36.02], [-11.63, -4.19, 36.1], [-11.62, -4.19, 33.77], [-9.48, -3.18, 33.82], [-9.48, -3.18, 31.5], [-11.63, -4.19, 31.5], [-11.62, -4.19, 29.22], [-9.48, -3.19, 29.16], [-9.45, -3.2, 26.97], [-11.65, -4.2, 26.91], [-4.1, -8.25, 36.02], [-6.25, -9.26, 36.1], [-6.25, -9.26, 33.77], [-4.1, -8.25, 33.82], [-4.1, -8.25, 31.5], [-6.25, -9.26, 31.5], [-6.25, -9.25, 29.24], [-4.09, -8.24, 29.16], [-4.14, -8.31, 26.97], [-6.23, -9.28, 26.97], [-7.32, -7.23, 36.02], [-9.48, -8.25, 36.1], [-9.47, -8.24, 33.77], [-7.33, -7.23, 33.82], [-7.32, -7.23, 31.5], [-9.48, -8.25, 31.5], [-9.47, -8.23, 29.24], [-7.31, -7.22, 29.18], [-7.34, -7.3, 26.94], [-9.4, -8.26, 27.0], [-10.55, -6.22, 36.02], [-8.4, 4.94, 36.1], [-8.4, 4.94, 33.77], [-10.55, -6.22, 33.82], [-10.55, -6.22, 31.5], [-8.4, 4.94, 31.5], [-8.42, 4.93, 29.19], [-10.55, -6.21, 29.17], [-10.59, -6.2, 26.95], [-8.44, 4.97, 26.91]], "relaxed_positions_A": [[-8.61, -6.55, 7.83], [-6.46, -1.69, 7.1], [-6.46, -3.03, 9.37], [-8.61, -4.56, 9.47], [-8.61, -0.01, 11.62], [-6.45, -1.54, 11.57], [-6.45, -3.04, 13.74], [-8.61, -4.56, 13.74], [-8.61, -6.09, 15.89], [-6.45, -1.52, 15.89], [-6.45, -3.04, 18.04], [-8.61, -4.56, 18.04], [-8.61, -6.0, 20.3], [-6.42, -1.57, 20.19], [-6.34, -2.9, 22.5], [-8.61, -4.36, 22.46], [-8.59, -5.62, 24.77], [-6.32, -1.0, 24.24], [-8.61, -0.47, 7.83], [-6.46, 4.4, 7.1], [-6.46, 3.06, 9.37], [-8.61, 1.53, 9.47], [-8.61, 6.07, 11.62], [-6.45, 4.55, 11.57], [-6.45, 3.04, 13.74], [-8.61, 1.52, 13.74], [-8.61, 0.0, 15.89], [-10.76, -7.61, 15.89], [-6.45, 3.04, 18.04], [-8.61, 1.52, 18.04], [-8.56, -0.1, 20.15], [-10.74, -7.55, 20.14], [-6.38, 2.91, 22.09], [-8.58, 1.47, 22.34], [-9.46, 1.84, 24.83], [-10.54, -7.72, 24.2], [-4.31, -6.55, 7.83], [-2.15, -1.69, 7.1], [-2.15, -3.03, 9.37], [-4.31, -4.56, 9.47], [-4.3, -0.01, 11.62], [-2.15, -1.54, 11.57], [-2.15, -3.04, 13.74], [-4.3, -4.56, 13.74], [-4.3, -6.09, 15.89], [-2.15, -1.52, 15.89], [-2.15, -3.04, 18.04], [-4.3, -4.56, 18.04], [-4.4, -6.03, 20.23], [-2.13, -1.44, 20.04], [-2.17, -3.33, 21.79], [-4.35, -4.64, 22.45], [-4.79, -6.14, 24.81], [-2.06, -1.81, 23.91], [-4.31, -0.47, 7.83], [-6.46, -7.77, 7.1], [-6.46, -9.11, 9.37], [-4.31, 1.53, 9.47], [-8.61, -6.1, 11.62], [-6.45, -7.62, 11.57], [-6.45, -9.13, 13.74], [-4.3, 1.52, 13.74], [-4.3, 0.0, 15.89], [-6.45, -7.61, 15.89], [-6.45, -9.13, 18.04], [-4.3, 1.52, 18.04], [-4.32, 0.01, 20.22], [-6.49, -7.56, 20.1], [-6.41, -9.22, 22.09], [-4.2, 1.45, 22.42], [-3.8, -0.08, 24.74], [-6.8, -7.46, 24.0], [-8.61, 5.62, 7.83], [-10.76, -1.69, 7.1], [-10.76, -3.03, 9.37], [-4.31, -10.64, 9.47], [-4.3, -6.1, 11.62], [-10.76, -1.54, 11.57], [-10.76, -3.04, 13.74], [-4.3, -10.65, 13.74], [0.0, 0.0, 15.89], [-10.76, -1.52, 15.89], [-10.76, -3.04, 18.04], [-4.3, -10.65, 18.04], [-12.88, -5.98, 20.32], [-10.82, -1.46, 20.18], [-10.89, -3.23, 22.04], [-4.33, -10.71, 22.61], [-8.51, 5.15, 24.91], [-10.69, -1.07, 24.78], [-5.17, -11.28, 36.06], [-3.02, -0.13, 36.13], [-3.02, -0.12, 33.81], [-5.17, -11.28, 33.86], [-5.17, -11.28, 31.54], [-3.02, -0.13, 31.54], [-3.03, -0.13, 29.26], [-5.19, -11.29, 29.22], [-5.19, -11.24, 27.04], [-3.08, -0.1, 26.81], [-4.1, 1.9, 36.06], [-6.25, 0.89, 36.13], [-6.24, 0.89, 33.81], [-4.1, 1.9, 33.86], [-4.09, 1.9, 31.54], [-6.25, 0.89, 31.54], [-6.25, 0.88, 29.25], [-4.09, 1.89, 29.24], [-4.1, 1.92, 27.05], [-6.23, 0.92, 26.98], [-7.32, 2.92, 36.06], [-9.47, 1.9, 36.13], [-9.47, 1.91, 33.81], [-7.32, 2.92, 33.86], [-7.32, 2.92, 31.54], [-9.47, 1.9, 31.54], [-9.45, 1.91, 29.23], [-7.33, 2.93, 29.19], [-7.22, 2.92, 26.95], [-9.44, 1.89, 26.82], [-1.94, -2.15, 36.06], [-4.1, -3.17, 36.13], [-4.09, -3.17, 33.81], [-1.95, -2.15, 33.86], [-1.94, -2.15, 31.54], [-4.09, -3.17, 31.54], [-4.09, -3.16, 29.25], [-1.95, -2.15, 29.18], [-2.0, -2.15, 26.94], [-4.12, -3.17, 26.96], [-5.17, -1.14, 36.06], [-7.32, -2.16, 36.13], [-7.32, -2.15, 33.81], [-5.17, -1.14, 33.86], [-5.17, -1.14, 31.54], [-7.32, -2.15, 31.54], [-7.32, -2.15, 29.25], [-5.18, -1.14, 29.23], [-5.2, -1.16, 26.99], [-7.38, -2.22, 27.0], [-8.4, -0.12, 36.06], [-10.55, -1.14, 36.13], [-10.55, -1.14, 33.81], [-8.4, -0.13, 33.86], [-8.4, -0.13, 31.54], [-10.55, -1.14, 31.54], [-10.55, -1.13, 29.23], [-8.4, -0.12, 29.18], [-8.31, -0.14, 26.96], [-10.53, -1.16, 26.96], [-3.02, -5.2, 36.06], [-5.17, -6.21, 36.13], [-5.17, -6.21, 33.81], [-3.02, -5.2, 33.86], [-3.02, -5.2, 31.54], [-5.17, -6.21, 31.54], [-5.18, -6.21, 29.24], [-3.0, -5.2, 29.2], [-3.05, -5.17, 27.01], [-5.12, -6.18, 26.87], [-6.25, -4.18, 36.06], [-8.4, -5.2, 36.13], [-8.39, -5.19, 33.81], [-6.25, -4.18, 33.86], [-6.25, -4.18, 31.54], [-8.4, -5.2, 31.54], [-8.39, -5.21, 29.26], [-6.26, -4.2, 29.2], [-6.24, -4.16, 27.01], [-8.41, -5.22, 26.78], [-9.47, -3.17, 36.06], [-11.63, -4.18, 36.13], [-11.62, -4.18, 33.81], [-9.48, -3.17, 33.86], [-9.47, -3.17, 31.54], [-11.62, -4.18, 31.54], [-11.61, -4.18, 29.26], [-9.48, -3.18, 29.2], [-9.46, -3.19, 27.0], [-11.65, -4.2, 26.94], [-4.1, -8.24, 36.06], [-6.25, -9.25, 36.13], [-6.24, -9.25, 33.81], [-4.1, -8.24, 33.86], [-4.09, -8.24, 31.54], [-6.25, -9.25, 31.54], [-6.25, -9.25, 29.27], [-4.09, -8.23, 29.2], [-4.11, -8.29, 27.01], [-6.22, -9.28, 27.0], [-7.32, -7.22, 36.06], [-9.47, -8.24, 36.13], [-9.47, -8.24, 33.81], [-7.32, -7.23, 33.86], [-7.32, -7.22, 31.54], [-9.47, -8.24, 31.54], [-9.47, -8.23, 29.26], [-7.31, -7.21, 29.22], [-7.32, -7.29, 26.96], [-9.4, -8.26, 27.03], [-10.55, -6.21, 36.06], [-8.4, 4.94, 36.13], [-8.39, 4.95, 33.81], [-10.55, -6.21, 33.86], [-10.55, -6.21, 31.54], [-8.4, 4.95, 31.54], [-8.41, 4.94, 29.22], [-10.54, -6.21, 29.2], [-10.58, -6.2, 26.98], [-8.43, 4.99, 26.94]], "largest_force_eV_per_A": 0.013}, "notes_on_the_results": {"known_limit": "Against measurements of liquid metals on crystals with a gap, this method's works of separation did worse than predicting no change. They are those of ideal, clean faces, and can be many times the measured ones, above all on diamond, SiC and nitrides. Our DFT code often warns that a k-mesh, which is shifted off Γ, lacks the crystal's symmetry. For 107 bulk crystals with that warning, the HSE06 gaps were within 0.1 eV of VASP's. Its effect on the slabs is untested. ", "warnings": ["The joined cell has rearranged, moving an atom of Zn in ZnTe by 2.1 Å, and another search could end elsewhere."]}, "run_times": ["structure search with the learned potential PET-MAD and D3 (210 atoms): 429 s on 16 vCPUs (AMD EPYC).", "r²SCAN+rVV10 potentials and edges of a bulk crystal in our DFT code (2 atoms): 4 s on 16 vCPUs (AMD EPYC).", "HSE06 band edges of a bulk crystal in our DFT code (2 atoms): 26 s on 16 vCPUs (Intel Xeon).", "r²SCAN+rVV10 relaxation of a slab in our DFT code, 3 runs (90 to 210 atoms): 70 to 1,150 s each on 16 vCPUs (AMD EPYC).", "r²SCAN+rVV10 single point of a slab in our DFT code (210 atoms): 483 s on 60 vCPUs (AMD EPYC).", "r²SCAN+rVV10 single point of a slab in our DFT code, 2 runs (90 to 120 atoms): 144 to 286 s each on 16 vCPUs (AMD EPYC, Intel Xeon)."]}